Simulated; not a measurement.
{"series": "Adsorption of OHx on Si₀.₅Ge₀.₅(100)-(2×1), with one Cl on each dimer atom", "what_changes": "the number of H", "about": "These values are gathered from the members' own records, and the series may have further members that aren't given here. A pair of members is compared in the methods that have both. The methods disagree on it if two put it in opposite orders, each by more than any stated margin, and it's otherwise too close to tell if one is within that margin. Signs are counted likewise. A percentage is null where the mean size is within the margin. Agreement between methods doesn't show that they're right.", "quantities": [{"quantity": "adsorption energy, in eV", "methods_and_checks": ["Plane-wave PAW DFT, with one adsorbate in a periodic slab's cell. A learned potential proposed the poses, r²SCAN+rVV10 relaxed the best, and the other functionals took its lowest structure, which they relaxed again on metals and left as it was elsewhere, so another form may be lower in them. Each value is for the lowest structure found in which the adsorbate stays whole, counted from the clean slab and the free adsorbate, and is negative for binding. A member that reacted in every start, or in effect in its lowest structure, is missing. Reactions weren't searched for and no barrier was calculated, so a member with no remark on a lower product may be only metastable too. Members can also differ in their cell, as each one's coverage shows, and unlike surfaces in their slab's thickness and in how fully they're ended."], "members": [{"member": "O", "note": "0.8 per nm²; O bonded to the surface's Si at 1.63 Å, with 1 Si–Si bond of the slab opened, reaching below the outermost atoms; its class is unchecked against measurements", "r²SCAN+rVV10": -6.55, "rev-vdW-DF2": -6.59, "RPBE-D3": -6.07, "HSE06-D3": -6.28, "ωB97M-V": -6.61}, {"member": "OH", "note": "0.8 per nm²; O bonded to the surface's Si at 1.63 Å, hydrogen-bonded, with 1 Ge–Si bond of the slab opened, reaching below the outermost atoms; its class is unchecked against measurements", "r²SCAN+rVV10": -3.08, "rev-vdW-DF2": -3.17, "RPBE-D3": -2.83, "HSE06-D3": -2.95, "ωB97M-V": -3.14}, {"member": "H2O", "note": "0.8 per nm²; hydrogen-bonded, reaching below the outermost atoms; its class is unchecked against measurements", "r²SCAN+rVV10": -0.53, "rev-vdW-DF2": -0.45, "RPBE-D3": -0.34, "HSE06-D3": -0.45, "ωB97M-V": -0.57}], "agreement": {"margin": 0.05, "all methods": {"on_each_member's_sign": {"agree": 3, "disagree": 0}, "on_each_pair's_order": {"agree": 3, "disagree": 0}}, "rev-vdW-DF2 against r²SCAN+rVV10": {"on_each_member's_sign": {"agree": 3, "disagree": 0}, "on_each_pair's_order": {"agree": 3, "disagree": 0}, "mean_difference": -0.0167, "mean_absolute_difference_as_percent_of_the_mean_size": 2.1, "mean_absolute_difference_in_changes_between_members_as_percent_of_their_mean_size": 2.8}, "RPBE-D3 against r²SCAN+rVV10": {"on_each_member's_sign": {"agree": 3, "disagree": 0}, "on_each_pair's_order": {"agree": 3, "disagree": 0}, "mean_difference": 0.307, "mean_absolute_difference_as_percent_of_the_mean_size": 9.1, "mean_absolute_difference_in_changes_between_members_as_percent_of_their_mean_size": 4.8}, "HSE06-D3 against r²SCAN+rVV10": {"on_each_member's_sign": {"agree": 3, "disagree": 0}, "on_each_pair's_order": {"agree": 3, "disagree": 0}, "mean_difference": 0.16, "mean_absolute_difference_as_percent_of_the_mean_size": 4.7, "mean_absolute_difference_in_changes_between_members_as_percent_of_their_mean_size": 3.2}, "ωB97M-V against r²SCAN+rVV10": {"on_each_member's_sign": {"agree": 3, "disagree": 0}, "on_each_pair's_order": {"agree": 3, "disagree": 0}, "mean_difference": -0.0533, "mean_absolute_difference_as_percent_of_the_mean_size": 1.6, "mean_absolute_difference_in_changes_between_members_as_percent_of_their_mean_size": 0.3}}}]}